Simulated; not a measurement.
{"formula": "CaP3", "space_group": "C2/m", "property": "dielectric response", "method": {"name": "r²SCAN perturbation theory, at 0 K", "program": "dft", "known_error": "In our tests against measurements, in r²SCAN, electronic permittivities were typically 5% off (81 crystals)."}, "notes": ["HSE06, or a U, can also open a gap in a crystal that is really a metal, and an insulator's response then doesn't apply to it."], "caution": "Some of these results are doubtful; see the notes after them.", "values": {"static_permittivity": null, "electronic_permittivity": null, "ionic_permittivity": null, "refractive_index": null, "principal_refractive_indices": null, "birefringence": null, "reflectance_below_the_gap": null, "electronic_polarisability_Å3_per_formula_unit": null, "static_permittivity_tensor": null, "electronic_permittivity_tensor": null, "born_charges_e": null, "infrared_active_frequencies_cm-1": null, "permittivity_that_each_adds": null, "other_optical_frequencies_cm-1": null, "highest_polar_longitudinal_frequency_cm-1": null}, "structure": {"cell": {"a": 8.655, "b": 7.243, "c": 5.62, "beta": 112.94}, "sites": [["Ca", "4i", 0.1629, 0, 0.3602], ["P", "4i", 0.4961, 0, 0.1977], ["P", "8j", 0.1413, 0.2452, 0.8107]], "relaxed_in": "r²SCAN", "starting_structure": "a guess, made by putting other elements into another crystal's structure, and relaxing or resizing it with learned potentials"}, "ground_state": {"method": "r²SCAN", "program": "dft", "energy_above_hull_meV_per_atom": 0, "magnetic_order": "none"}, "notes_on_the_results": {"notes": ["No permittivity is given. In r²SCAN the crystal has no gap, so it screens a steady field completely.", "The crystal has no gap in r²SCAN, and a separate run found one of 0.08 eV in HSE06.", "The remaining notes are on the crystal's structure and ground state.", "The ground state's bands, in r²SCAN, touch or overlap only slightly, and that functional can close a real gap."]}}